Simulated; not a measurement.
{"material": "Pm-3m YZn(110) on Pm-3m Ca₃BiN(110)", "family": "metals on semiconductors and insulators", "design": {"substrate": "Ca3BiN", "film": "YZn", "fit": 1}, "method": "One abrupt interface between two stoichiometric slabs in vacuum, at 0 K, with the film strained to the substrate. Indices are on the axes of each space group's standard setting. Each crystal was relaxed beforehand in r²SCAN+rVV10 in VASP. The learned potential PET-MAD ranked its faces and endings, and with D3 chose the arrangement, and but for magnetic metals and some other magnets set the film's thinning and inner displacements and each slab's far face, which DFT holds as they are. r²SCAN+rVV10 in our DFT code (PAW, 480 eV, dipole correction) relaxed up to 6 Å on each side of the interface, and the same atoms of each slab alone, for up to three pairs of endings. The values are those of the pair with the highest work of separation less the cost of its two cuts, which is the potential's. Band edges are those of the unstrained bulk crystals in HSE06, plus any spin–orbit shift, lined up by the atoms' potentials in each slab's middle, and followed to the interface along any field there. The spin–orbit shifts of Ca₃BiN are HSE06's own, on that build. They're how far the whole zone's edges move, against the mean potential, when the coupling is turned on.", "check_against_measurements": {"summary": "The barriers were compared with published measurements on 249 pairs, whatever face was measured and with a pair's two barriers related by its measured gap, and were 0.45 eV off for electrons and 0.53 for holes (root mean square), with the largest misses on wide gaps. Their differences between two substrates under one metal beat predicting none, though for electrons only narrowly without the gaps of over 5 eV, but those between two metals on one substrate didn't: they were 0.44 eV off against 0.38, though 70% of those measured at 0.2 eV or more had the right sign. The works were compared with those of 62 pairs, mostly from liquid drops on ceramics or glass and then raised by 28% (the median by which the solid metals' calculated surface energies exceed their liquids' measured surface tensions), and were 0.76 J/m² too high on average, most of all on nitrides, SiC and diamond, and their differences were worse than predicting none (1.04 against 0.54 J/m²). The dipole is unchecked. Where two metals' barriers were calculated to differ by 0.65 eV or more, the measured difference was typically a third of that, so a ranking of metals is the calculation's, and may not hold in real contacts. The 25 electron barriers that were calculated at 0.6 eV or less, with 1.5 eV or more for holes, were 0.5 eV too low on average. About a fifth of the library was added after this comparison: most of its magnets, ordered alloys and semimetals, every crystal of over 24 atoms, and those with Pr, Nd or a noble gas. Eleven electron barriers with those metals, seven of them Cr's, were then 0.77 eV off, or 0.43 without Cr on BN, which was 2.2 eV too low. Three more were stopped unfinished.", "properties": {"electron barrier": {"bar": "missed, with an error in a change of substrate of 0.63 eV, against a bar of 0.40 and 1.31 for predicting no change", "least_change_taken_as_resolved": "0.65 eV"}, "hole barrier": {"bar": "missed, with an error in a change of substrate of 0.80 eV, against a bar of 0.40 and 1.71 for predicting no change", "least_change_taken_as_resolved": "0.8 eV"}}, "failed": {"a barrier's change between two metals on one substrate": "an error of 0.44 eV, against a bar of 0.40 and 0.38 for predicting no change", "work of separation": "an error in a change of 1.04 J/m², against a bar of 0.45 and 0.54 for predicting no change"}}, "known_limit": "Against measurements of liquid metals on crystals with a gap, this method's works of separation did worse than predicting no change. They are those of ideal, clean faces, and can be many times the measured ones, above all on diamond, SiC and nitrides.", "warnings": ["Nothing tests how far the two crystals would react in time, or whether this interface could be grown. Other faces, endings or oxygen contents can give very different values."], "caution": "Some of these results are doubtful; see the notes after them.", "substrate": {"formula": "Ca3BiN", "space_group": "Pm-3m", "lattice_lengths_A": [4.877, 4.877, 4.877], "face": "(110)", "cells_in_the_ending": 1, "outer_planes_before_relaxing": "Ca, CaBiN at 1.7 Å (the cut goes through a plane of Ca₂, and leaves it partly filled, with Ca)", "on_the_relaxed_bare_face": "each element's outermost atom lies at a depth of 0.0 Å for Ca, 1.3 Å for Bi and 1.4 Å for N", "hse06_gap_eV": 0.6, "r2scan_rvv10_gap_without_spin_orbit_coupling_eV": 0.7, "spin_orbit_coupling_included": true, "bare_ionisation_energy_eV": 1.74, "bare_electron_affinity_eV": 1.14}, "film": {"formula": "YZn", "space_group": "Pm-3m", "lattice_lengths_A": [3.553, 3.553, 3.553], "face": "(110)", "cells_in_the_ending": 1, "outer_planes_before_relaxing": "YZn, YZn at 2.5 Å", "on_the_relaxed_bare_face": "each element's outermost atom lies at a depth of 0.0 Å for Y and 0.1 Å for Zn", "note": "The lattice lengths are the unstrained crystal's, and the bare levels the strained film's.", "bare_work_function_eV": 3.71}, "fit": "2 cells of YZn(110) on 1 of Ca₃BiN(110), with [1-10] along [001], in 33.6 Å² and 55 atoms; the film is strained by −2.9% and −2.9% in the plane and +2.1% along its normal", "values": {"electron_barrier_eV": null, "hole_barrier_eV": null, "work_of_separation_J_per_m2": 1.09, "shortest_distance_across_A": 3.19, "interface_dipole_eV": null}, "standard_errors": {"electron_barrier_eV": null, "hole_barrier_eV": null, "interface_dipole_eV": null}, "definitions": {"electron_barrier_eV": "The substrate's conduction edge less the Fermi level.", "hole_barrier_eV": "The Fermi level less the substrate's valence edge.", "work_of_separation_J_per_m2": "The energy to part the interface into two relaxed slabs, with the film still strained.", "shortest_distance_across_A": "The shortest distance between an atom of the substrate and one of the film.", "interface_dipole_eV": "How far joining raises the film's levels against the substrate's, from where a common vacuum level puts them.", "standard_errors": "Rough allowances for tied endings, a field in a slab, charge in r²SCAN's bands or a semimetal's gap on the k-mesh. They aren't statistical, and leave out the method's own error."}, "search": ["the learned potential PET-MAD, with D3's dispersion, relaxed 32 placings, and has a work of separation of 1.13 J/m² for this one", "Ca₃BiN ends, before relaxing and in one cell of its face, in Ca, CaBiN at 1.7 Å (the cut goes through a plane of Ca₂, and leaves it partly filled, with Ca)", "YZn ends, before relaxing and in one cell of its face, in YZn, YZn at 2.5 Å"], "other_endings": [], "bonding": "shortest distance across 3.19 Å (Zn–Ca, the film's atom first); contacts within 1.17 times their covalent radii and 0.7 Å of both atoms' shortest: Zn–Ca 5.9 per nm² at 3.19 Å, Y–Bi 3.0 per nm² at 3.31 Å, Y–Ca 8.9 per nm² at 3.53–3.78 Å", "structure": {"cell_A": [[4.877, 0.0, 0.0], [0.0, 6.897, 0.0], [0.0, 0.0, 50.4]], "symbols": "Ca Ca Bi N Ca Ca Ca Bi N Ca Ca Ca Bi N Ca Ca Ca Bi N Ca Ca Ca Bi N Ca Ca Ca Bi N Ca Ca Ca Bi N Ca Y Zn Y Zn Y Zn Y Zn Y Zn Y Zn Y Zn Y Zn Y Zn Y Zn", "substrate_atoms": 35, "positions_from_the_learned_potential_A": [[2.44, 5.34, 7.16], [0.0, 3.28, 8.48], [4.87, 6.81, 8.51], [2.43, 3.6, 8.52], [2.44, 1.62, 10.04], [2.44, 5.09, 10.35], [0.0, 0.01, 11.93], [4.87, 3.4, 11.95], [2.44, 0.01, 11.95], [2.44, 5.17, 13.64], [2.44, 1.72, 13.64], [0.0, 3.45, 15.36], [0.0, 0.0, 15.36], [2.44, 3.45, 15.36], [2.44, 1.72, 17.09], [2.44, 5.17, 17.09], [0.0, 0.0, 18.81], [0.0, 3.45, 18.81], [2.44, 0.0, 18.81], [2.44, 5.17, 20.53], [2.44, 1.72, 20.53], [0.0, 3.45, 22.26], [0.0, 0.0, 22.26], [2.44, 3.45, 22.26], [2.44, 1.72, 23.98], [2.44, 5.17, 23.98], [4.88, 0.02, 25.7], [4.88, 3.4, 25.67], [2.43, 6.9, 25.69], [2.44, 5.07, 27.27], [2.44, 1.58, 27.61], [4.87, 3.3, 29.1], [4.87, 6.82, 29.35], [2.44, 3.5, 28.91], [2.44, 5.0, 30.57], [0.01, 4.85, 43.24], [2.45, 6.57, 43.06], [2.45, 4.84, 40.6], [0.02, 6.57, 40.74], [0.01, 4.85, 38.08], [2.45, 6.57, 38.08], [2.45, 4.85, 35.63], [0.02, 6.7, 35.39], [0.0, 4.8, 33.14], [2.44, 6.62, 33.24], [0.01, 1.4, 43.24], [2.45, 3.12, 43.06], [2.45, 1.4, 40.6], [0.02, 3.12, 40.74], [0.01, 1.4, 38.08], [2.45, 3.12, 38.08], [2.46, 1.43, 35.51], [0.02, 3.01, 35.44], [0.0, 1.33, 32.45], [2.44, 3.06, 33.07]], "relaxed_positions_A": [[2.44, 5.34, 7.16], [0.0, 3.28, 8.48], [4.87, 6.81, 8.51], [2.43, 3.6, 8.52], [2.44, 1.62, 10.04], [2.44, 5.09, 10.35], [0.0, 0.01, 11.93], [4.87, 3.4, 11.95], [2.44, 0.01, 11.95], [2.44, 5.17, 13.64], [2.44, 1.72, 13.64], [0.0, 3.45, 15.36], [0.0, 0.0, 15.36], [2.44, 3.45, 15.36], [2.44, 1.72, 17.09], [2.44, 5.17, 17.09], [0.0, 0.0, 18.81], [0.0, 3.45, 18.81], [2.44, 0.0, 18.81], [2.44, 5.17, 20.53], [2.44, 1.72, 20.53], [0.0, 3.45, 22.26], [0.0, 0.0, 22.26], [2.44, 3.45, 22.26], [2.44, 1.72, 23.98], [2.44, 5.17, 23.98], [4.88, 0.01, 25.69], [4.88, 3.39, 25.68], [2.44, 6.88, 25.71], [2.44, 5.05, 27.29], [2.44, 1.56, 27.62], [4.88, 3.28, 29.1], [4.88, 6.78, 29.37], [2.44, 3.49, 28.93], [2.44, 4.97, 30.59], [0.01, 4.89, 43.29], [2.45, 6.61, 43.1], [2.45, 4.89, 40.64], [0.01, 6.62, 40.78], [0.01, 4.89, 38.13], [2.44, 6.62, 38.13], [2.44, 4.9, 35.59], [0.01, 6.8, 35.31], [0.0, 4.88, 33.15], [2.44, 6.75, 33.24], [0.01, 1.44, 43.29], [2.45, 3.17, 43.1], [2.45, 1.44, 40.64], [0.01, 3.17, 40.78], [0.01, 1.44, 38.13], [2.44, 3.17, 38.13], [2.45, 1.47, 35.55], [0.01, 3.02, 35.37], [0.0, 1.35, 32.34], [2.44, 2.99, 33.1]], "largest_force_eV_per_A": 0.034}, "notes_on_the_results": {"warnings": ["Ca₃BiN's bare levels, and so the dipole, are those of its partly filled plane, and may be far from a real surface's. So may the line-up, where the crystals hardly bond.", "The Fermi level has reached r²SCAN's own valence band, whose carriers hold it back, so the barriers are less sure. The edges are read just behind the relaxed atoms.", "The comparison with measurements had no search of the whole zone, and took every spin–orbit shift from r²SCAN, so it doesn't test how the edges of Ca₃BiN are found here."], "why_null": "Values of electron_barrier_eV, hole_barrier_eV and interface_dipole_eV that aren't known to be sound are left out."}, "run_times": ["structure search with the learned potential PET-MAD and D3 (55 atoms): 152 s on 16 vCPUs (AMD EPYC).", "r²SCAN+rVV10 potentials and edges of a bulk crystal in our DFT code (5 atoms): 5 s on 16 vCPUs (AMD EPYC).", "HSE06 band edges of a bulk crystal in our DFT code (5 atoms): 7 s on 16 vCPUs (AMD EPYC).", "r²SCAN+rVV10 relaxation of a slab in our DFT code, 3 runs (20 to 55 atoms): 22 to 116 s each on 16 vCPUs (AMD EPYC).", "r²SCAN+rVV10 single point of a slab in our DFT code, 3 runs (20 to 55 atoms): 26 to 182 s each on 16 vCPUs (Intel Xeon).", "HSE06 band edges of Ca₃BiN, at listed points and over the zone, in our DFT code (5 atoms): 8 s on 16 vCPUs (AMD EPYC).", "HSE06 band edges of Ca₃BiN over the zone, without and with spin–orbit coupling, each started from r²SCAN, in our DFT code (5 atoms): 58 s on 16 vCPUs (Intel Xeon)."]}